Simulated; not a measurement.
{"formula": "CaLa2Ni9", "space_group": "R3m", "property": "magnetic ground state among collinear orders", "method": {"name": "r²SCAN", "program": "dft", "known_error": "On metals of V to Ni other than oxides and halides in our tests, it told rightly whether a magnet has a net moment or is an antiferromagnet in 82 of 96, made strong magnets' net moments 14% too large on average, and gave moments to 13 of 22 that have no magnetic order. Its competing phases and elements may have used any of our builds. Put on one zero, their energies agreed within 0.13 meV per atom in nine of ten, but about one magnetic run in fifty ended in another state."}, "notes": ["The moments are spins alone, and a site's is that within a sphere whose radius is about 0.4 of its atom's shortest bond.", "A label such as La1 counts that element's sites, in the structure's order.", "Moments that are too large can reverse the polarisation's sign, as they do in iron.", "In our tests r²SCAN made most magnetic metals' net moments too large, a few by over half. A weak moment can be several times too large, and even a large one may not be real."], "caution": "Some of these results are doubtful; see the notes after them.", "values": {"magnetic_order": "ferromagnetic", "kind_of_order_is_decided_in_this_method": false, "net_moment_μB_per_formula_unit": 1.81, "magnetisation_T": 0.12, "site_moments_μB": {"Ca": -0.04, "La1": -0.06, "La2": -0.06, "Ni1": 0.33, "Ni2": 0.14, "Ni3": 0.35, "Ni4": 0.24, "Ni5": 0.32}, "spin_polarisation_at_fermi_level_percent": -36, "list_of_orders": [{"order": "parallel spins", "energy_meV_per_magnetic_atom": 0}, {"order": "spins opposed in all of the Ni4–Ni5 pairs at 4.45 Å", "energy_meV_per_magnetic_atom": 1.9}, {"order": "no moments", "energy_meV_per_magnetic_atom": 13.1}]}, "structure": {"cell": {"a": 5.01, "c": 24.444}, "sites": [["Ca", "3a", 0, 0, 0], ["La", "3a", 0, 0, 0.1378], ["La", "3a", 0, 0, 0.2796], ["Ni", "3a", 0, 0, 0.4723], ["Ni", "3a", 0, 0, 0.6407], ["Ni", "3a", 0, 0, 0.8073], ["Ni", "9b", 0.1663, 0.8337, 0.5538], ["Ni", "9b", 0.1675, 0.8325, 0.3925]], "relaxed_in": "r²SCAN", "starting_structure": "a guess, made by putting other elements into another crystal's structure, and relaxing or resizing it with learned potentials"}, "ground_state": {"method": "r²SCAN", "program": "dft", "energy_above_hull_meV_per_atom": 4}, "notes_on_the_results": {"notes": ["By their coarse meshes of k-points, the list's energies can be several meV off.", "The polarisation is averaged over about 0.1 eV, and is negative since it favours the minority spin.", "Learned potentials relaxed some other structures of this formula and put them higher, and DFT didn't calculate them, so one may still be lower.", "The magnetic order is undecided, since the lowest states are too close to rank with confidence. One of them has opposed spins and no net moment, and the values are for another. DFT often gives a metal weak moments that the real one lacks, so this one's may not be real.", "This is the lowest state found from 11 collinear starts. The list's distances and energies, per magnetic atom, are from rougher runs with fewer k-points, on the structure relaxed from parallel spins. With the full k-points, and relaxed only where that promised a gain, the best other state lies 2.2 meV per magnetic atom higher. The atoms that count as magnetic here are 8/9 of the Ni."]}}